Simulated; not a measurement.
{"formula": "LiNb4O6", "space_group": "Pmmm", "property": "orbital make-up of the electronic states", "method": {"name": "r²SCAN, with Löwdin's projections of the states", "program": "our DFT code", "known_error": "In our tests on 61 crystals, our DFT code and VASP agreed within 0.05 eV on a centre and 1 point on a share nine times in ten, but another choice of orbitals often changes a share by 10 to 60% of itself, and typically moves a centre by 0.1 eV, or by 0.3 for an early metal's d and 0.7 for a metal's p."}, "notes": ["Our DFT code projects the states on free atoms' orbitals, made orthogonal by Löwdin's method, and our own script averages over energy, so counts and shares are approximate.", "A shell's centre is the mean energy of the middle 80% of its filled states, over all its element's atoms, and its marks are the means around their 10% and 90% points. Its count includes its share of the bonds, so a formally empty shell has one too.", "What a shell has below the lowest energy that is counted, as in the 2s bands of N, O and F, is left out, so its count can be short.", "Energies are from the Fermi level, and states are counted down to −12 eV. A shell may have gaps between its marks, so its centre is a mean and needn't be a level. Weight in a distant band can pull a mark far out, and the centre too.", "Densities of states are of both spins, and are converged to about 5%, except beside narrow peaks and in dips. Those at the Fermi level are averaged over about 0.1 eV, so beside a steep edge they take in its tail.", "The rest of the states lies in shells that aren't named, such as most elements' outer s, or in no orbital, as between the atoms. Most metals' empty p shells aren't projected on, so their neighbours' counts and shares take in part of that weight."], "structure": {"cell": {"a": 4.115, "b": 4.156, "c": 8.244}, "sites": [["Li", "1a", 0, 0, 0], ["Nb", "1c", 0, 0, 0.5], ["Nb", "1h", 0.5, 0.5, 0.5], ["Nb", "2r", 0, 0.5, 0.2436], ["O", "1d", 0.5, 0, 0.5], ["O", "1e", 0, 0.5, 0], ["O", "2q", 0, 0, 0.2416], ["O", "2t", 0.5, 0.5, 0.2478]], "relaxed_in": "r²SCAN", "starting_structure": "a guess, made by putting other elements into another crystal's structure, and relaxing or resizing it with learned potentials"}, "values": {"filled_shells": {"Nb 4d": {"electrons_per_atom": 3.3, "centre_eV": -3.72, "lower_mark_eV": -7.4, "upper_mark_eV": -0.6}, "O 2p": {"electrons_per_atom": 4.9, "centre_eV": -5.5, "lower_mark_eV": -7.4, "upper_mark_eV": -3.5}}, "states_at_the_fermi_level_per_eV_per_atom": 0.25, "mean_states_per_eV_per_atom_in_ranges_from_the_fermi_level": {"−1.5 to 0 eV": 0.29, "−0.3 to 0 eV": 0.29, "0 to 0.3 eV": 0.23, "0 to 1.5 eV": 0.28}, "shares_at_the_fermi_level_percent": {"Nb 4d": 82, "O 2p": 12, "the rest": 7}, "states_at_the_fermi_level_per_eV_per_atom_of_its_element": {"Nb 4d": 0.55, "O 2p": 0.053}}, "ground_state": {"method": "r²SCAN", "program": "our DFT code", "energy_above_hull_meV_per_atom": 101, "magnetic_order": "none"}, "notes_on_the_results": {"notes": ["Within 1.5 eV of the Fermi level the density of states, per eV and atom and averaged over about 0.1 eV, is highest (0.53) at the upper end of that range. Within 1.5 eV of the Fermi level it is lowest (0.18) at −0.40 eV.", "The remaining notes are on the crystal's structure and ground state.", "The crystal's relaxation began in space group Pmm2 with 11 atoms in the primitive cell, and ended within 0.03 Å of the higher symmetry of space group Pmmm."]}, "run_times": {"this_property": ["Our DFT code, r²SCAN single point with density of states (11 atoms, 405 k-points, 2,048-point k-mesh for the density of states): 27 s on 16 vCPUs (AMD EPYC)."]}}